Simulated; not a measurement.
{"material": "F-43m CdTe(110) on Pnnm PtO₂(110)", "family": "junctions of semiconductors and insulators", "design": {"substrate": "PtO2", "film": "CdTe", "fit": 1}, "method": "One abrupt interface between two stoichiometric slabs in vacuum, at 0 K, with the film strained to the substrate. Indices are on the axes of each space group's standard setting. Each crystal was relaxed beforehand in r²SCAN+rVV10 in VASP. The learned potential PET-MAD ranked its faces and endings, and with D3 chose the arrangement, and but for magnetic metals and some other magnets set the film's thinning and inner displacements and each slab's far face, which DFT holds as they are. r²SCAN+rVV10 in our DFT code (PAW, 480 eV, dipole correction) relaxed up to 6 Å on each side of the interface, and the same atoms of each slab alone, for up to three pairs of endings. The values are those of the pair with the highest work of separation less the cost of its two cuts, which is the potential's less what the bare slabs gain in DFT. Band edges are those of the unstrained bulk crystals in HSE06, plus any spin–orbit shift from r²SCAN in VASP, lined up by the atoms' potentials in each slab's middle, and followed to the interface along any field there.", "check_against_measurements": {"summary": "The valence offsets were compared with published measurements on 103 pairs, whatever face was measured, and the conduction offsets on 40, many of them derived from measured gaps. They were 0.91 and 0.93 eV off (root mean square). Half of the valence offsets were within 0.38 eV, but 19 missed by over 1 eV, and the worst by 3.9 eV. Sorted afterwards, those with a face that is said to be made neutral by a partly filled plane, or with a warning of a field, did no better than predicting no change, and those with a gap of over 6 eV were about 1.2 eV off. The work and the dipole are unchecked. About a fifth of the library was added after this comparison: most of its magnets, ordered alloys and semimetals, every crystal of over 24 atoms, and those with Pr, Nd or a noble gas.", "properties": {"valence offset": {"bar": "missed, with a mean error in a change of 0.92 eV, against a bar of 0.35 and 1.76 for predicting no change", "least_change_taken_as_resolved": "0.95 eV"}, "conduction offset": {"bar": "missed, with a mean error in a change of 0.70 eV, against a bar of 0.35 and 1.42 for predicting no change", "least_change_taken_as_resolved": "0.95 eV"}}}, "known_limit": "Our DFT code often warns that a k-mesh, which is shifted off Γ, lacks the crystal's symmetry. For 107 bulk crystals with that warning, the HSE06 gaps were within 0.1 eV of VASP's. Its effect on the slabs is untested.", "warnings": ["Nothing tests how far the two crystals would react in time, or whether this interface could be grown. Other faces, endings or oxygen contents can give very different values."], "caution": "Some of these results are doubtful; see the notes after them.", "substrate": {"formula": "PtO2", "space_group": "Pnnm", "lattice_lengths_A": [4.501, 4.525, 3.154], "face": "(110)", "cells_in_the_ending": 1, "outer_planes_before_relaxing": "O, O at 0.9 Å, Pt₂ at 1.2 Å, O at 1.5 Å", "on_the_relaxed_bare_face": "each element's outermost atom lies at a depth of 0.0 Å for O and 1.2 Å for Pt", "hse06_gap_eV": 2.11, "r2scan_rvv10_gap_without_spin_orbit_coupling_eV": 0.87, "spin_orbit_coupling_included": true, "bare_ionisation_energy_eV": 8.43, "bare_electron_affinity_eV": 6.32}, "film": {"formula": "CdTe", "space_group": "F-43m", "lattice_lengths_A": [6.527, 6.527, 6.527], "face": "(110)", "cells_in_the_ending": 1, "outer_planes_before_relaxing": "CdTe, CdTe at 2.3 Å", "on_the_relaxed_bare_face": "each element's outermost atom lies at a depth of 0.0 Å for Te and 0.8 Å for Cd", "note": "The lattice lengths are the unstrained crystal's, and the bare levels the strained film's.", "hse06_gap_eV": 1.29, "r2scan_rvv10_gap_without_spin_orbit_coupling_eV": 1.17, "spin_orbit_coupling_included": true, "bare_ionisation_energy_eV": 5.45, "bare_electron_affinity_eV": 4.16}, "fit": "2 cells of CdTe(110) on 3 of PtO₂(110), with [001] along [1-10], in 60.4 Å² and 166 atoms; the film is strained by +2.5% and −2.2% in the plane and +0.4% along its normal", "values": {"valence_offset_eV": 0.83, "conduction_offset_eV": 0.01, "work_of_separation_J_per_m2": 1.54, "shortest_distance_across_A": 2.18, "interface_dipole_eV": -2.14, "alignment": "between types I and II, as the two conduction edges are nearly level"}, "standard_errors": {}, "definitions": {"valence_offset_eV": "The film's valence edge less the substrate's.", "conduction_offset_eV": "The film's conduction edge less the substrate's.", "work_of_separation_J_per_m2": "The energy to part the interface into two relaxed slabs, with the film still strained.", "shortest_distance_across_A": "The shortest distance between an atom of the substrate and one of the film.", "interface_dipole_eV": "How far joining raises the film's levels against the substrate's, from where a common vacuum level puts them."}, "search": ["the learned potential PET-MAD, with D3's dispersion, relaxed 32 placings, and has a work of separation of 1.43 J/m² for this one", "PtO₂ ends, before relaxing and in one cell of its face, in O, O at 0.9 Å, Pt₂ at 1.2 Å, O at 1.5 Å", "CdTe ends, before relaxing and in one cell of its face, in CdTe, CdTe at 2.3 Å"], "other_endings": [], "bonding": "shortest distance across 2.18 Å (Cd–O, the film's atom first); contacts within 1.17 times their covalent radii and 0.7 Å of both atoms' shortest: Cd–O 5.0 per nm² at 2.18–2.32 Å, Te–Pt 3.3 per nm² at 2.64 Å, Cd–Pt 3.3 per nm² at 2.85–2.97 Å", "structure": {"cell_A": [[0.0, 6.383, 0.0], [-9.463, 0.0, 0.0], [0.0, 0.0, 57.6]], "symbols": "O O Pt Pt O O O O Pt Pt O O O O Pt Pt O O O O Pt Pt O O O O Pt Pt O O O O Pt Pt O O O O Pt Pt O O O O Pt Pt O O O O Pt Pt O O O O Pt Pt O O O O Pt Pt O O O O Pt Pt O O O O Pt Pt O O O O Pt Pt O O O O Pt Pt O O O O Pt Pt O O O O Pt Pt O O O O Pt Pt O O O O Pt Pt O O O O Pt Pt O O O O Pt Pt O O Cd Te Cd Te Cd Te Cd Te Cd Te Cd Te Cd Te Cd Te Cd Te Cd Te Cd Te Cd Te Cd Te Cd Te Cd Te Cd Te Cd Te Cd Te Cd Te Cd Te", "substrate_atoms": 126, "positions_from_the_learned_potential_A": [[-6.31, 3.17, 6.86], [-4.73, 5.24, 7.78], [-6.31, 0.07, 8.06], [-4.73, 3.27, 8.06], [-4.73, 1.29, 8.07], [-6.31, 3.43, 9.31], [-6.31, 6.04, 10.05], [-4.73, 1.91, 10.95], [-6.31, 3.13, 11.27], [-4.73, 6.32, 11.27], [-4.73, 4.34, 11.58], [-6.31, 0.24, 12.48], [-6.31, 2.8, 13.25], [-4.73, 5.1, 14.14], [-6.31, 6.32, 14.46], [-4.73, 3.12, 14.46], [-4.73, 1.15, 14.78], [-6.31, 3.45, 15.67], [-6.31, 6.01, 16.44], [-4.73, 1.93, 17.33], [-6.31, 3.14, 17.65], [-4.73, 6.33, 17.65], [-4.73, 4.35, 17.97], [-6.31, 0.28, 18.86], [-6.31, 2.83, 19.63], [-4.73, 5.14, 20.53], [-6.31, 6.35, 20.84], [-4.73, 3.16, 20.84], [-4.73, 1.18, 21.16], [-6.31, 3.48, 22.06], [-6.31, 6.04, 22.82], [-4.73, 1.93, 23.74], [-6.31, 3.15, 24.03], [-4.73, 6.34, 24.03], [-4.73, 4.37, 24.33], [-6.31, 0.24, 25.21], [-6.31, 2.84, 26.0], [-4.74, 5.03, 27.01], [-6.31, 6.25, 27.28], [-4.73, 3.06, 27.24], [-4.76, 1.1, 27.57], [-6.31, 3.18, 28.48], [-3.16, 3.17, 6.86], [-1.58, 5.24, 7.78], [-3.16, 0.07, 8.06], [-1.58, 3.27, 8.06], [-1.58, 1.29, 8.07], [-3.16, 3.43, 9.31], [-3.15, 6.04, 10.05], [-1.58, 1.91, 10.95], [-3.16, 3.13, 11.27], [-1.58, 6.32, 11.27], [-1.58, 4.34, 11.58], [-3.15, 0.24, 12.48], [-3.15, 2.8, 13.25], [-1.58, 5.1, 14.14], [-3.15, 6.32, 14.46], [-1.58, 3.12, 14.46], [-1.58, 1.15, 14.78], [-3.15, 3.45, 15.67], [-3.15, 6.01, 16.44], [-1.58, 1.93, 17.33], [-3.15, 3.14, 17.65], [-1.58, 6.33, 17.65], [-1.58, 4.35, 17.97], [-3.15, 0.28, 18.86], [-3.15, 2.83, 19.63], [-1.58, 5.14, 20.53], [-3.15, 6.35, 20.84], [-1.58, 3.16, 20.84], [-1.58, 1.18, 21.16], [-3.15, 3.48, 22.06], [-3.15, 6.04, 22.82], [-1.58, 1.93, 23.75], [-3.16, 3.15, 24.03], [-1.58, 6.33, 24.04], [-1.58, 4.36, 24.37], [-3.14, 0.17, 25.27], [-3.17, 2.81, 25.98], [-1.58, 5.02, 27.26], [-3.18, 6.26, 27.34], [-1.58, 3.01, 27.19], [-1.58, 1.07, 27.63], [-3.12, 3.11, 28.48], [-0.0, 3.17, 6.86], [-7.89, 5.24, 7.78], [-0.0, 0.07, 8.06], [-7.89, 3.27, 8.06], [-7.89, 1.29, 8.07], [-0.0, 3.43, 9.31], [-9.46, 6.04, 10.05], [-7.89, 1.91, 10.95], [-0.0, 3.13, 11.27], [-7.89, 6.32, 11.27], [-7.89, 4.34, 11.58], [0.0, 0.24, 12.48], [0.0, 2.8, 13.25], [-7.89, 5.1, 14.14], [0.0, 6.32, 14.46], [-7.89, 3.12, 14.46], [-7.89, 1.15, 14.78], [0.0, 3.45, 15.67], [0.0, 6.01, 16.44], [-7.89, 1.93, 17.33], [0.0, 3.14, 17.65], [-7.89, 6.33, 17.65], [-7.89, 4.35, 17.97], [0.0, 0.28, 18.86], [0.0, 2.83, 19.63], [-7.89, 5.14, 20.53], [0.0, 6.35, 20.84], [-7.89, 3.16, 20.84], [-7.89, 1.18, 21.16], [0.0, 3.48, 22.06], [0.0, 6.04, 22.82], [-7.89, 1.94, 23.74], [-9.46, 3.15, 24.03], [-7.89, 6.34, 24.03], [-7.89, 4.37, 24.33], [-0.01, 0.17, 25.27], [-9.45, 2.81, 25.98], [-7.88, 5.03, 27.0], [-9.44, 6.26, 27.34], [-7.89, 3.06, 27.24], [-7.86, 1.1, 27.57], [-0.04, 3.11, 28.48], [-3.95, 1.95, 49.96], [-1.58, 3.2, 50.74], [-1.58, 4.61, 48.31], [-3.95, 6.19, 48.19], [-3.95, 1.48, 45.92], [-1.58, 3.05, 45.92], [-1.58, 4.67, 43.6], [-3.95, 6.24, 43.6], [-3.95, 1.48, 41.28], [-1.58, 3.05, 41.28], [-1.58, 4.67, 38.97], [-3.95, 6.24, 38.97], [-3.95, 1.48, 36.65], [-1.58, 3.05, 36.65], [-1.58, 4.67, 34.33], [-3.95, 6.24, 34.33], [-4.07, 1.47, 31.94], [-1.59, 2.71, 32.38], [-1.57, 3.98, 29.99], [-3.63, 5.94, 29.93], [-8.68, 1.95, 49.96], [-6.31, 3.2, 50.74], [-6.31, 4.61, 48.31], [-8.68, 6.19, 48.19], [-8.68, 1.48, 45.92], [-6.31, 3.05, 45.92], [-6.31, 4.67, 43.6], [-8.68, 6.24, 43.6], [-8.68, 1.48, 41.28], [-6.31, 3.05, 41.28], [-6.31, 4.67, 38.97], [-8.68, 6.24, 38.97], [-8.68, 1.48, 36.65], [-6.31, 3.05, 36.65], [-6.31, 4.67, 34.33], [-8.68, 6.24, 34.33], [-8.57, 1.48, 31.94], [-6.31, 3.13, 31.97], [-6.31, 4.96, 29.76], [-8.99, 5.94, 29.93]], "relaxed_positions_A": [[-6.31, 3.17, 6.86], [-4.73, 5.24, 7.78], [-6.31, 0.07, 8.06], [-4.73, 3.27, 8.06], [-4.73, 1.29, 8.07], [-6.31, 3.43, 9.31], [-6.31, 6.04, 10.05], [-4.73, 1.91, 10.95], [-6.31, 3.13, 11.27], [-4.73, 6.32, 11.27], [-4.73, 4.34, 11.58], [-6.31, 0.24, 12.48], [-6.31, 2.8, 13.25], [-4.73, 5.1, 14.14], [-6.31, 6.32, 14.46], [-4.73, 3.12, 14.46], [-4.73, 1.15, 14.78], [-6.31, 3.45, 15.67], [-6.31, 6.01, 16.44], [-4.73, 1.93, 17.33], [-6.31, 3.14, 17.65], [-4.73, 6.33, 17.65], [-4.73, 4.35, 17.97], [-6.31, 0.28, 18.86], [-6.31, 2.83, 19.63], [-4.73, 5.14, 20.53], [-6.31, 6.35, 20.84], [-4.73, 3.16, 20.84], [-4.73, 1.18, 21.16], [-6.31, 3.48, 22.06], [-6.31, 6.04, 22.82], [-4.73, 1.94, 23.72], [-6.31, 3.15, 24.03], [-4.73, 6.34, 24.03], [-4.73, 4.36, 24.34], [-6.31, 0.26, 25.2], [-6.31, 2.85, 26.01], [-4.73, 5.09, 26.93], [-6.31, 6.31, 27.22], [-4.73, 3.11, 27.22], [-4.76, 1.15, 27.56], [-6.31, 3.23, 28.47], [-3.16, 3.17, 6.86], [-1.58, 5.24, 7.78], [-3.16, 0.07, 8.06], [-1.58, 3.27, 8.06], [-1.58, 1.29, 8.07], [-3.16, 3.43, 9.31], [-3.15, 6.04, 10.05], [-1.58, 1.91, 10.95], [-3.16, 3.13, 11.27], [-1.58, 6.32, 11.27], [-1.58, 4.34, 11.58], [-3.15, 0.24, 12.48], [-3.15, 2.8, 13.25], [-1.58, 5.1, 14.14], [-3.15, 6.32, 14.46], [-1.58, 3.12, 14.46], [-1.58, 1.15, 14.78], [-3.15, 3.45, 15.67], [-3.15, 6.01, 16.44], [-1.58, 1.93, 17.33], [-3.15, 3.14, 17.65], [-1.58, 6.33, 17.65], [-1.58, 4.35, 17.97], [-3.15, 0.28, 18.86], [-3.15, 2.83, 19.63], [-1.58, 5.14, 20.53], [-3.15, 6.35, 20.84], [-1.58, 3.16, 20.84], [-1.58, 1.18, 21.16], [-3.15, 3.48, 22.06], [-3.15, 6.04, 22.82], [-1.58, 1.94, 23.73], [-3.16, 3.15, 24.03], [-1.58, 6.34, 24.04], [-1.58, 4.36, 24.36], [-3.14, 0.22, 25.25], [-3.17, 2.81, 25.99], [-1.58, 5.09, 27.02], [-3.18, 6.3, 27.32], [-1.58, 3.08, 27.19], [-1.58, 1.13, 27.64], [-3.12, 3.21, 28.46], [-0.0, 3.17, 6.86], [-7.89, 5.24, 7.78], [-0.0, 0.07, 8.06], [-7.89, 3.27, 8.06], [-7.89, 1.29, 8.07], [-0.0, 3.43, 9.31], [-9.46, 6.04, 10.05], [-7.89, 1.91, 10.95], [-0.0, 3.13, 11.27], [-7.89, 6.32, 11.27], [-7.89, 4.34, 11.58], [0.0, 0.24, 12.48], [0.0, 2.8, 13.25], [-7.89, 5.1, 14.14], [0.0, 6.32, 14.46], [-7.89, 3.12, 14.46], [-7.89, 1.15, 14.78], [0.0, 3.45, 15.67], [0.0, 6.01, 16.44], [-7.89, 1.93, 17.33], [0.0, 3.14, 17.65], [-7.89, 6.33, 17.65], [-7.89, 4.35, 17.97], [0.0, 0.28, 18.86], [0.0, 2.83, 19.63], [-7.89, 5.14, 20.53], [0.0, 6.35, 20.84], [-7.89, 3.16, 20.84], [-7.89, 1.18, 21.16], [0.0, 3.48, 22.06], [0.0, 6.04, 22.82], [-7.89, 1.94, 23.72], [-9.46, 3.15, 24.03], [-7.89, 6.34, 24.03], [-7.89, 4.36, 24.33], [-0.01, 0.22, 25.25], [-9.45, 2.81, 25.99], [-7.88, 5.09, 26.93], [-9.44, 6.3, 27.32], [-7.89, 3.11, 27.22], [-7.85, 1.15, 27.56], [-0.04, 3.21, 28.47], [-3.95, 1.99, 49.97], [-1.58, 3.24, 50.75], [-1.58, 4.65, 48.32], [-3.95, 6.23, 48.2], [-3.95, 1.52, 45.93], [-1.58, 3.09, 45.93], [-1.58, 4.71, 43.61], [-3.95, 6.28, 43.61], [-3.95, 1.52, 41.29], [-1.58, 3.09, 41.29], [-1.58, 4.71, 38.97], [-3.95, 6.28, 38.98], [-3.95, 1.52, 36.66], [-1.58, 3.09, 36.66], [-1.58, 4.71, 34.34], [-3.95, 6.28, 34.34], [-4.07, 1.51, 31.95], [-1.58, 2.73, 32.4], [-1.58, 4.0, 30.01], [-3.63, 5.99, 29.9], [-8.68, 1.99, 49.97], [-6.31, 3.24, 50.75], [-6.31, 4.65, 48.32], [-8.68, 6.23, 48.2], [-8.68, 1.52, 45.93], [-6.31, 3.09, 45.93], [-6.31, 4.71, 43.61], [-8.68, 6.28, 43.61], [-8.68, 1.52, 41.29], [-6.31, 3.09, 41.29], [-6.31, 4.71, 38.97], [-8.68, 6.28, 38.98], [-8.68, 1.52, 36.66], [-6.31, 3.09, 36.66], [-6.31, 4.71, 34.34], [-8.68, 6.28, 34.34], [-8.56, 1.51, 31.95], [-6.31, 3.17, 31.98], [-6.31, 5.0, 29.75], [-8.99, 5.99, 29.9]], "largest_force_eV_per_A": 0.032}, "notes_on_the_results": {"warnings": ["The slab of PtO₂ carries a field, by which its levels are put 0.14 eV higher at the interface than in its middle. The values are less sure for that.", "Alone, the slab of PtO₂ has states deep in its gap, as a face that isn't fully reconstructed does. Its bare levels, the dipole and the work may therefore be far from a real surface's, and so may the line-up where the crystals hardly bond.", "The joined cell has next to no gap in r²SCAN, so the offsets depend on how the states there are filled."]}, "run_times": ["structure search with the learned potential PET-MAD and D3 (166 atoms): 735 s on 16 vCPUs (AMD EPYC).", "r²SCAN+rVV10 potentials and edges of a bulk crystal in our DFT code, 2 runs (2 to 6 atoms): 4 to 5 s each on 16 vCPUs (AMD EPYC).", "HSE06 band edges of a bulk crystal in our DFT code, 2 runs (2 to 6 atoms): 6 to 9 s each on 16 vCPUs (AMD EPYC).", "r²SCAN+rVV10 relaxation of a slab in our DFT code, 3 runs (40 to 166 atoms): 31 to 534 s each on 16 vCPUs (AMD EPYC).", "r²SCAN+rVV10 single point of a slab in our DFT code, 3 runs (40 to 166 atoms): 31 to 483 s each on 16 vCPUs (AMD EPYC, Intel Xeon)."]}